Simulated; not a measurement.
{"subject": "Segregation of Al to the Σ3 (111)[1-10] symmetric tilt boundary of Cu (fcc)", "series": ["Guests at the Σ3 (111)[1-10] symmetric tilt boundary of Cu (fcc), in which the guest changes", "Al at the grain boundaries of Cu (fcc), in which the boundary changes", "Al at the Σ3 (111)[1-10] symmetric tilt boundary of fcc metals, in which the host changes"], "method": "Plane-wave PAW r²SCAN, at a cutoff of 450 eV, with no spin–orbit coupling, zero-point energy or entropy. The periodic cell has 144 sites and one guest for every 0.66 nm² of the boundary, 8.8 Å from its images. Its size is fixed, and its second boundary, whose atoms are held, is 12.4 Å away. The learned potential PET-MAD proposed forms at the boundary from 15 starts. r²SCAN relaxed 2 of those forms, mostly the likeliest to be lowest. The perfect crystal, in a cell of 108 sites, was searched likewise. The starts had the guest both on sites and in holes, and an atom that it replaces goes to the perfect crystal. A guest beside a vacancy wasn't tried, and a large one may lie lower there. Relaxations ran to 0.015 eV/Å, looser than the program's default, on 6 k-points with a Gaussian smearing of 0.25 eV. Each energy is a single point on 35 k-points, at a smearing of 0.15 eV, with a search for lower electronic states, extrapolated to no smearing. In those the program solves a few k-points and interpolates to the rest, which isn't its default, and the search's trials take a coarser mesh. The other cells' meshes are about as dense. The other methods are such single points on r²SCAN's lowest structures, scaled to their own volume of Cu: PBEsol (360 eV, lengths × 0.9964) and RPBE (360 eV, lengths × 1.0269). Neighbours are an element's atoms up to 1.25 times as far as its nearest. A segregation energy is a form's energy less that of the guest's lowest form in the perfect crystal, so a negative one means that the boundary binds it. Whether the guest would dissolve or precipitate isn't tested.", "known_errors": "In our tests on 14 cases in metals, twice the area moved the lowest segregation energy by 0.04 eV on average (6% of the mean size, and at most 0.20 eV), and the change in the work of separation by 0.05 eV on average (5% of the mean size, and at most 0.39 eV). Harder searches on other potentials found a form over 0.05 eV lower, in the bulk or at the boundary, in none of 40 random cases, and on the faces in 1 of 40.", "lab_check": "This sort missed its lab check, of segregation energies in metals. Differences between guests' enthalpies in one metal were off by 0.43 eV, or 139% of their measured size. The median of three of our higher-energy boundaries stood for a polycrystal. Ours is the lowest site's energy at 0 K, while a measurement is made hot, and averages over many sites.", "clean_boundary": {"method": "r²SCAN", "crystal": "fcc", "sigma": 3, "disorientation_deg": 60.0, "energy_J_m2": 0.024, "excess_volume_A": -0.0, "work_of_separation_J_m2": 3.15, "roomiest_hole_radius_A": 1.79, "roomiest_hole_radius_in_the_bulk_A": 1.79, "repeat_in_coincidence_cells": 1, "found_by": "A search of 3,379 trials on interatomic potentials, ranked by the learned PET-MAD, varied the grains' slide, the boundary's number of atoms and its repeat, at the crystal's composition. r²SCAN relaxed the lowest candidates, and this is the lowest of those that ended soundly, or the simplest that ties with it."}, "in_the_perfect_crystal": [{"form": "in place of Cu", "r²SCAN": {"site_without_the_guest": {"neighbours": "12 Cu at a mean 2.53 Å", "Voronoi_volume_A3": 11.4}, "guest_to_neighbours_A": {"Cu": [2.54, 2.54, 2.54, 2.54, 2.54, 2.54, 2.54, 2.54, 2.54, 2.54, 2.55, 2.55]}, "guest_Voronoi_volume_A3": 11.7, "largest_move_of_the_host_A": 0.02, "guest_Bader_charge_e": 1.75}}], "at_the_boundary": [{"form": "in place of Cu, on the plane", "such_places_per_nm2": 18.06, "r²SCAN": {"site_without_the_guest": {"neighbours": "12 Cu at a mean 2.53 Å", "Voronoi_volume_A3": 11.4}, "guest_to_neighbours_A": {"Cu": [2.54, 2.54, 2.54, 2.54, 2.54, 2.54, 2.54, 2.54, 2.55, 2.55, 2.55, 2.55]}, "guest_Voronoi_volume_A3": 11.6, "largest_move_of_the_host_A": 0.05, "guest_Bader_charge_e": 1.75, "segregation_energy_eV": 0.0}}, {"form": "in place of Cu, 2.1 Å from the plane", "such_places_per_nm2": 36.13, "r²SCAN": {"site_without_the_guest": {"neighbours": "12 Cu at a mean 2.53 Å", "Voronoi_volume_A3": 11.4}, "guest_to_neighbours_A": {"Cu": [2.54, 2.54, 2.54, 2.54, 2.54, 2.54, 2.54, 2.55, 2.55, 2.55, 2.55, 2.55]}, "guest_Voronoi_volume_A3": 11.6, "largest_move_of_the_host_A": 0.05, "guest_Bader_charge_e": 1.76, "segregation_energy_eV": 0.02}}], "lowest_form": {"segregation_energy_eV": {"r²SCAN": 0.0, "PBEsol": 0.0, "RPBE": 0.0}, "agreement": "In r²SCAN, PBEsol and RPBE the value is within 0.05 eV of zero."}, "cohesion": {"method": "The cell is parted at the weakest cut that was found for the clean boundary (others may be as weak) by 13 Å of vacuum, with a dipole correction, and relaxed. The change in the work of separation is the guest's energy on the faces less that in its lowest form at the boundary (Rice and Wang's measure), so a positive one strengthens it and a negative one embrittles it. This is ideal brittle parting, with no plasticity, and it matters only as far as the guest gathers there. r²SCAN relaxed 2 of the potential's forms on the faces.", "lab_check": "This sort passed its lab check, of the sign of a guest's effect on cohesion in metals. Most of those measurements are loose, and the size of the change is unchecked.", "with_the_guest_in_its_lowest_form_on_or_just_under_either_face": {"form": "in place of Cu, 0.2 Å beyond the outermost plane of a face", "r²SCAN": {"site_without_the_guest": {"neighbours": "9 Cu at a mean 2.52 Å"}, "guest_to_neighbours_A": {"Cu": [2.54, 2.54, 2.54, 2.54, 2.54, 2.54, 2.63, 2.63, 2.63]}, "largest_move_of_the_host_A": 0.04, "guest_Bader_charge_e": 1.37, "change_in_work_function_eV": 0.0, "segregation_energy_eV": -0.18}, "change_in_work_of_separation_eV_per_guest": {"r²SCAN": -0.18, "PBEsol": -0.18, "RPBE": -0.04}, "at_this_coverage": {"r²SCAN": {"J_m2": -0.04, "percent_of_the_clean_work": -1.4}}, "agreement": "In r²SCAN and PBEsol it lowers the work of separation of the boundary. In RPBE the value is within 0.05 eV of zero. They span 0.14 eV, or 78% of the largest."}, "with_the_guest_left_where_that_cut_finds_it": "the same form"}, "structure": {"about": "The lowest form at the boundary, relaxed in r²SCAN, in Å, from the guest outwards. The boundary is normal to z.", "cell": [[7.585, -4.379, 0.0], [7.585, 4.379, 0.0], [0.0, 0.0, 24.772]], "atoms": "Al 0.00 0.00 0.00; Cu 1.27 2.20 0.00; Cu -1.27 -2.20 0.00; Cu 2.54 0.00 0.00; Cu 1.27 -2.20 0.00; Cu -1.27 2.20 0.00; Cu -2.54 0.00 0.00; Cu -1.27 0.73 -2.08; Cu -1.27 0.73 2.08; Cu 0.00 -1.47 -2.08; Cu 1.28 0.73 -2.08; Cu 1.28 0.73 2.08; Cu 0.01 -1.47 2.08; Cu 0.01 2.92 2.07; Cu -2.52 -1.46 2.07; Cu -2.52 -1.46 -2.07; Cu 0.00 2.92 -2.07; Cu 2.53 -1.46 -2.07; Cu 2.53 -1.46 2.07; Cu 3.79 2.19 0.00; Cu 0.00 -4.38 0.00; Cu -3.79 2.19 0.00; Cu -2.53 2.92 2.07; Cu -3.79 0.73 2.07; Cu -3.79 0.73 -2.07; Cu -1.25 -0.73 -4.14; Cu 0.01 1.45 -4.14; Cu 0.01 1.45 4.14; Cu -1.25 -0.74 4.14; Cu 3.80 0.73 -2.07; Cu 3.80 0.73 2.07; Cu 1.27 -0.74 -4.14; Cu 1.27 -0.74 4.14; Cu 5.06 0.00 0.00; Cu -5.06 0.00 0.00; Cu -2.52 1.46 4.14; Cu -2.52 1.46 -4.14; Cu 0.01 -2.93 -4.14; Cu 2.54 1.46 -4.14; Cu 2.54 1.46 4.14; Cu 0.01 -2.93 4.14; Cu -5.05 -1.46 2.07; Cu -5.05 -1.46 -2.07; Cu -3.78 -0.73 4.14; Cu -1.25 3.64 4.14; Cu -3.78 -0.73 -4.13; Cu -1.26 3.64 -4.13; Cu 1.27 3.64 -4.13; Cu -2.52 -2.92 -4.14; Cu 1.28 3.64 4.14; Cu -2.51 -2.92 4.14; Cu 5.06 -1.46 -2.07; Cu 3.80 -0.73 -4.14; Cu 3.80 -0.73 4.14; Cu 0.01 -0.01 -6.20; Cu 0.01 -0.01 6.20; Cu -6.32 0.72 2.07; Cu -5.05 1.45 4.14; Cu -6.32 0.72 -2.07; Cu -5.05 1.45 -4.14; Cu -2.51 -0.01 -6.20; Cu -1.25 2.18 -6.20; Cu -1.25 2.18 6.20; Cu -2.51 -0.01 6.20; Cu -1.25 -2.20 -6.20; Cu 1.28 2.18 -6.20; Cu 1.28 2.18 6.20; Cu -1.25 -2.20 6.20; Cu 6.33 0.72 -2.07; Cu 6.33 0.72 2.07; Cu 1.28 -2.20 -6.20; Cu 2.54 -0.01 -6.20; Cu 1.28 -2.20 6.20; Cu 2.54 -0.01 6.20; Cu -3.78 2.18 6.20; Cu -3.78 2.18 -6.20; Cu -3.78 -2.20 -6.20; Cu 0.01 4.37 -6.20; Cu 0.01 4.37 6.20; Cu -3.78 -2.20 6.20; Cu -5.04 -0.01 -6.20; Cu -5.04 -0.01 6.20; Cu 5.07 -0.01 -6.20; Cu 5.07 -0.01 6.20; Cu -1.24 0.72 -8.26; Cu -1.25 0.72 8.26; Cu 0.02 -1.47 -8.26; Cu 1.28 0.72 -8.26; Cu 0.02 -1.47 8.26; Cu 1.28 0.72 8.26; Cu -2.51 -1.47 -8.26; Cu 0.02 2.91 -8.26; Cu -2.51 -1.47 8.26; Cu 0.02 2.91 8.26; Cu 2.55 -1.47 8.26; Cu 2.55 -1.47 -8.26; Cu -3.77 0.72 -8.26; Cu -2.51 2.91 -8.26; Cu -3.77 0.72 8.26; Cu -2.51 2.91 8.26; Cu -1.24 -3.66 -8.26; Cu 3.81 0.72 8.26; Cu 3.81 0.72 -8.26; Cu -5.04 -1.47 -8.26; Cu -5.04 -1.47 8.26; Cu -6.30 0.72 -8.26; Cu -6.30 0.72 8.26; Cu -1.24 -0.74 -10.32; Cu 0.03 1.44 -10.32; Cu -1.24 -0.74 10.32; Cu 0.03 1.45 10.32; Cu 1.29 -0.74 10.32; Cu 1.29 -0.74 -10.32; Cu 6.34 0.72 8.26; Cu -2.50 1.44 -10.32; Cu -2.50 1.45 10.32; Cu 0.03 -2.94 -10.32; Cu 2.56 1.45 -10.32; Cu 0.03 -2.93 10.32; Cu 2.55 1.45 10.32; Cu -3.77 -0.75 -10.32; Cu -1.24 3.63 -10.32; Cu -3.77 -0.74 10.32; Cu -1.24 3.63 10.32; Cu -2.50 -2.93 -10.32; Cu 1.29 3.63 -10.32; Cu -2.50 -2.93 10.32; Cu 3.82 -0.74 10.32; Cu 3.82 -0.74 -10.32; Cu -5.03 1.44 -10.32; Cu -5.03 1.45 10.32; Cu -6.30 -0.74 10.32; Cu 0.03 -0.02 -12.39; Cu -1.23 2.17 -12.39; Cu -2.50 -0.02 -12.39; Cu -1.23 -2.21 -12.39; Cu 1.30 2.17 -12.39; Cu 1.30 -2.21 -12.39; Cu 2.56 -0.02 -12.39; Cu -3.76 2.17 -12.39; Cu -3.76 -2.21 -12.39; Cu -5.02 -0.02 -12.39; Cu 5.09 -0.02 -12.39; Cu -7.55 -0.02 -12.39"}, "run_times": ["relaxations with the learned potential PET-MAD, which propose the guest's sites, 3 runs (108 to 144 atoms): 103 to 252 s each on 16 vCPUs (AMD EPYC, Intel Xeon).", "r²SCAN relaxation, 8 runs (108 to 144 atoms): 95 to 298 s each on 8 vCPUs (AMD EPYC).", "r²SCAN single point, with a search for lower electronic states, in the DFT code, 3 runs (108 to 144 atoms): 354 to 921 s each on 16 vCPUs (AMD EPYC).", "r²SCAN single point, with a search for lower electronic states, in the DFT code, 4 runs (108 to 144 atoms): 31 to 81 s each on one H200.", "PBEsol stresses of the perfect crystal, for its lattice, in the DFT code (1 atoms): 4 s on 16 vCPUs (AMD EPYC).", "PBEsol single point, with a search for lower electronic states, in the DFT code, 2 runs (108 atoms): 319 to 424 s each on 8 vCPUs (AMD EPYC).", "RPBE stresses of the perfect crystal, for its lattice, in the DFT code (1 atoms): 5 s on 16 vCPUs (AMD EPYC).", "RPBE single point, with a search for lower electronic states, in the DFT code, 2 runs (108 atoms): 466 to 614 s each on 8 vCPUs (AMD EPYC).", "PBEsol single point, with a search for lower electronic states, in the DFT code (144 atoms): 23 s on one H100.", "PBEsol single point, with a search for lower electronic states, in the DFT code (144 atoms): 351 s on 16 vCPUs (AMD EPYC).", "RPBE single point, with a search for lower electronic states, in the DFT code (144 atoms): 24 s on one H100.", "RPBE single point, with a search for lower electronic states, in the DFT code (144 atoms): 362 s on 16 vCPUs (AMD EPYC).", "r²SCAN relaxation (144 atoms): 144 s on 16 vCPUs (AMD EPYC).", "r²SCAN relaxation, 3 runs (144 atoms): 13 to 16 s each on one H100.", "PBEsol single point, with a search for lower electronic states, in the DFT code, 2 runs (144 atoms): 31 to 35 s each on one H200.", "RPBE single point, with a search for lower electronic states, in the DFT code, 2 runs (144 atoms): 37 to 42 s each on one H200."]}